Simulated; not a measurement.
{"formula": "Fr2IrF6", "space_group": "I4/mmm", "property": "relaxed structure and formation energy", "method": {"name": "r²SCAN", "program": "Our DFT code, and our DFT code for spin–orbit coupling, in r²SCAN's locally collinear form", "known_error": "On oxides and halides in our tests, it missed measured formation enthalpies by 0.07 eV per atom and volumes by 1% on average."}, "notes": ["A learned potential took the relaxation's first steps, and DFT finished it. No distortion of lower symmetry was looked for, except any that an order of spins or orbitals brings, so the crystal may be unstable against one.", "The values with spin–orbit coupling rest on a further run, with no atom moved and the spins started along c. All the others leave it out. In our tests on six compounds, our DFT code and VASP differed by 0.01 eV per atom on average in the coupling's effect on the formation energy.", "The hull is built from a list of measured and predicted phases of these elements, in the same method. Most of those were relaxed by a learned potential and then loosely by DFT, which in a few left the potential's cell as it was.", "A label such as F1 counts that element's sites, in the structure's order.", "The formation energy is relative to bcc Fr (a calculated form, as the solid has never been made), fcc Ir and F₂ molecules.", "Nearly all the compounds of Fr from which the hull is built are copies of like elements' compounds, so a missing competing phase is likelier than usual.", "Francium has no stable isotope, so this crystal is radioactive.", "The magnetic orders were compared without spin–orbit coupling, which is strong on Ir, and can change which is lowest.", "r²SCAN can choose the wrong magnetic order, or give one to a crystal that really has none."], "caution": "Some of these results are doubtful; see the notes after them.", "values": {"formation_energy_eV_per_atom": -2.406, "energy_above_hull_meV_per_atom": 0, "band_gap_eV": 0.54, "gap_is_direct": false, "least_direct_gap_eV": 0.56, "density_g_per_cm3": 6.34, "volume_Å3_per_atom": 21.89, "magnetic_order": "ferromagnetic", "kind_of_order_is_decided_in_this_method": false, "net_moment_μB_per_formula_unit": 1.0, "formation_energy_with_spin_orbit_eV_per_atom": -2.438, "band_gap_with_spin_orbit_eV": 0.79, "dimensions_of_bonding": 3, "is_polar": false, "nearest_neighbours_Å": {"Ir–F": 1.93, "Fr–F": 3.23}, "neighbours": {"Fr": "12 F (4 at 3.23 and 8 at 3.31 Å) [distorted FrF₁₂ cuboctahedron]", "Ir": "6 F (4 at 1.93 and 2 at 1.99 Å) [IrF₆ octahedron]", "F1": "1 Ir at 1.99 Å and 4 Fr at 3.23 Å", "F2": "1 Ir at 1.93 Å and 4 Fr at 3.31 Å"}, "lowest_mixture_of_other_formulas": [{"formula": "Fr3IrF7", "space_group": "P4/mbm", "share_of_atoms": 0.667, "formation_energy_eV_per_atom": -2.475, "structure_is_by_analogy": true}, {"formula": "FrIrF6", "space_group": "R-3m", "share_of_atoms": 0.323, "formation_energy_eV_per_atom": -2.129, "structure_is_by_analogy": true}, {"formula": "Ir", "share_of_atoms": 0.01}], "energy_above_that_mixture_meV_per_atom": -68}, "structure": {"cell": {"a": 6.419, "c": 9.565}, "sites": [["Fr", "4d", 0, 0.5, 0.25], ["Ir", "2a", 0, 0, 0], ["F", "4e", 0, 0, 0.2078], ["F", "8h", 0.2126, 0.2126, 0]], "relaxed_in": "r²SCAN", "before_relaxation": {"source": "a guess, made by putting other elements into another crystal's structure, with its cell estimated from like compounds, by learned potentials and a fit to DFT's volumes", "space_group": "Fm-3m", "cell": {"a": 9.158}, "sites": [["Fr", "8c", 0.25, 0.25, 0.25], ["Ir", "4a", 0, 0, 0], ["F", "24e", 0.2161, 0, 0]]}}, "notes_on_the_results": {"notes": ["Another state ties with parallel spins, which are shown by convention.", "The lowest orders that were compared lie within 1 meV per magnetic atom of each other, so in this method the crystal would order only below about 10 K, if at all, unless other pairs of spins couple more strongly.", "The crystal's relaxation began in space group Fm-3m with 9 atoms in the primitive cell, and didn't keep that symmetry.", "Another structure of this formula, one built by analogy with a form of Cs₂IrF₆, in space group P-3m1, is level with the crystal, and its volume is about 9% smaller.", "The magnetic order is undecided, since the lowest states are too close to rank with confidence.", "The starting structure's symmetry leaves electrons in a partly filled degenerate level, so strains that split it were tried too, and led to this state.", "The band gap is indirect, from Γ to the zone-boundary point k = (0, 0, 1). Both edges of the gap belong to the minority spin. The least direct gap within one spin lies at the zone-boundary point k = (0, 0, 1). Here k is in the reciprocal axes of the conventional cell.", "Without a U, the gap in r²SCAN of a compound with moments on an open d shell can be several times too narrow.", "Spin–orbit coupling takes its largest spin moment from 0.51 to 0.04 μB.", "The two runs' gaps are 0.82 eV with the coupling and 0.57 eV without it, and the gap that is given adds that change to the ground state's own.", "With spin–orbit coupling, Ir's spin density can point many ways within each atom, and r²SCAN has no unique form for that. The run with it takes the locally collinear form, which follows the spin's direction at each point. The gap and Ir's spin can depend strongly on that choice, and on the code. The projected form, which is our DFT code's default and takes only the spin along one axis, tends to give narrower gaps, and the multicollinear form wider ones. None is known to be the most accurate. We haven't tested this form's energies or densities of states against another code."]}, "run_times": {"relaxation_and_ground_state": ["The learned potential PET-MAD, first guess at the structure, which DFT may not use (9 atoms): 8 s on 4 vCPUs (Intel Xeon).", "Our DFT code, r²SCAN single point, 18 runs: from 9 s (9 atoms, 5×5×5 k-mesh, light settings) to 64 s (18 atoms, 96 k-points, spin-polarised) on 4 vCPUs (Intel Xeon), summing to 7.5 min.", "Our DFT code, r²SCAN single point (18 atoms, 256 k-points, spin-polarised): 36 s on 16 vCPUs (Intel Xeon).", "Our DFT code, r²SCAN relaxation, 3 runs (spin-polarised): from 19 s (9 atoms, 6×6×6 k-mesh, 7 steps) to 61 s (9 atoms, 5×5×5 k-mesh, 9 steps) on 16 vCPUs, summing to 2.3 min.", "Our DFT code, r²SCAN single point with band energies (9 atoms, 200 k-points, bands at 70 k-points, spin-polarised): 19 s on 16 vCPUs (Intel Xeon).", "Our DFT code, r²SCAN single point with band energies (9 atoms, 200 k-points, bands at 6 k-points, spin-polarised): 60 s on 4 vCPUs (Intel Xeon).", "Our DFT code, r²SCAN single point with band energies (9 atoms, 75 k-points, bands at 12 k-points, spin-polarised): 15 s on 4 vCPUs (Intel Xeon).", "Our DFT code, r²SCAN+SOC single point with band energies (9 atoms, 75 k-points, bands at 12 k-points, with a search for the band edges over many further k-points): 55 s on 4 vCPUs (Intel Xeon).", "Together these used 91 vCPU-minutes."]}}